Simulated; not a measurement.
{"series": "Pairs of P on a site of Si with a defect on a site of Si in orthorhombic Si2N2O, at the charge 0", "what_changes": "the partner", "about": "These values are gathered from the members' own records, and the series may have further members that aren't given here. A pair of members is compared in the methods that have both. The methods disagree on it if two put it in opposite orders, each by more than any stated margin, and it's otherwise too close to tell if one is within that margin. Signs are counted likewise. A percentage is null where the mean size is within the margin. Agreement between methods doesn't show that they're right.", "quantities": [{"quantity": "the relaxation volume, in Å³", "methods_and_checks": ["Plane-wave PAW DFT, from supercells' stresses, with each method on its own lattice. Against measurements, and as a share of their mean size, HSE06 missed the volumes of 12 dopants in Si, Ge, GaAs and diamond by 20% on average, the pressure shifts of 16 levels in Si, Ge, GaAs and InP by 19%, and the traceless dipoles of 6 defects in Si and diamond by 26%, with every clear sign right. Most of those levels' shifts are largely the band's own. No other host was checked, and so no oxide or nitride."], "members": [{"member": "Al on a site of Si", "HSE06": 1.6, "DD-r²SCAN": 1.5, "r²SCAN": 1.7, "HSEsol": 1.5}, {"member": "B on a site of Si", "HSE06": -7.6, "DD-r²SCAN": -7.6, "r²SCAN": -7.5}, {"member": "P on a site of Si", "HSE06": -1.6, "DD-r²SCAN": -1.5, "r²SCAN": -0.7}], "agreement": {"margin": 0.7, "all methods": {"on_each_member's_sign": {"agree": 2, "disagree": 0, "too_close_to_tell": 1}, "on_each_pair's_order": {"agree": 3, "disagree": 0}}, "DD-r²SCAN against HSE06": {"on_each_member's_sign": {"agree": 3, "disagree": 0}, "on_each_pair's_order": {"agree": 3, "disagree": 0}, "mean_difference": 0.0, "mean_absolute_difference_as_percent_of_the_mean_size": 1.9, "mean_absolute_difference_in_changes_between_members_as_percent_of_their_mean_size": 2.2}, "r²SCAN against HSE06": {"on_each_member's_sign": {"agree": 2, "disagree": 0, "too_close_to_tell": 1}, "on_each_pair's_order": {"agree": 3, "disagree": 0}, "mean_difference": 0.367, "mean_absolute_difference_as_percent_of_the_mean_size": 10.2, "mean_absolute_difference_in_changes_between_members_as_percent_of_their_mean_size": 8.7}}}]}